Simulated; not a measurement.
{"property": "segregation of a dopant, solute or vacancy to a planar fault", "host": "SiC", "host_structure": "zinc-blende", "fault": "intrinsic stacking fault on (1 1 1)", "guest": "interstitial He, neutral", "series": ["Interstitials at the intrinsic stacking fault on (1 1 1) in zinc-blende SiC"], "definition": "A segregation energy is that of the cell with the guest at a site, less that with it at the reference, 13.5 Å from the fault's middle. A negative one means that the fault binds the guest. The record is for this charge alone, which needn't be the stable one.", "method": "r²SCAN in VASP 6.6.1, with plane waves and PAW, in a fixed periodic cell of 264 sites, in which the faults lie 28 Å apart and the guest 10.7 Å from its images. The learned potential PET-MAD, which knows no charge, relaxed 37 starts, in the empty spheres and bonds near the fault and far from it. r²SCAN relaxed every atom from 8 starts, among them the potential's lowest forms, shaken and without symmetry. It took the PAW files C, Si and He, and our own optimiser moved the atoms. Any Bader charges are critic2's, on VASP's grid, and any moments are within the PAW spheres. The plane waves had a cutoff of 520 eV, with Gaussian smearing of 0.01 eV, and energies are taken to zero width. The k-mesh was 2×2×1, shifted off Γ. Each final structure was run with and without spin, unless it had closed shells and a gap of over 0.4 eV, and the lower state kept. HSE06 and PBEsol repeated the main sites as single points on r²SCAN's structures, at 520 and 520 eV. The structures were scaled by 1.001 for PBEsol, which brings the pure host to that functional's own volume. HSE06 began from r²SCAN's spin, at the one k-point (¼, ¼, ¼) and with a coarser grid for the orbitals, and its energies add r²SCAN's change from those to its own mesh and grid. There is no spin–orbit coupling, and no vibration or temperature. Neighbours are listed out to 2.30 Å, or to 1.22 times the nearest one's distance if that is more. The clean fault's and the perfect crystal's values are from smaller cells, with their own meshes and cutoffs.", "known_errors": "No segregation energy has been checked against a measurement. Wider or longer cells moved ten guests' energies by 0.003 eV (3%) on average, and at most by 0.019. A search with about three times the starts, and harder shakes, changed one of 32 cases drawn at random by over 0.01 eV: an interstitial H, by 0.08. None of those guests had a lone pair. Any checks and tests that are quoted were made in another program, our DFT code, on like cells. On 33 cases in semiconductors, the two programs' segregation energies differed on average by 0.005 eV (2%) in r²SCAN and 0.004 (2%) in HSE06, and at most by 0.04 of 1.5 eV.", "segregation_energy_on_the_lowest_site_found_in_the_fault's_own_layers_eV": {"r2SCAN": -0.577, "HSE06": -0.569, "PBEsol": -0.538}, "agreement": "The methods agree on the sign. They span 0.039, or 7% of their mean size.", "sites": [{"height_ang": 1.16, "segregation_energy_eV": {"r2SCAN": -0.566}, "r2SCAN": {"neighbours_ang": "3 Si at 2.013, 3 C at 2.094, 3 C at 2.315", "bader_charge_e": -0.1, "gap_on_a_mesh_that_misses_the_band_edges_eV": 2.17}}, {"height_ang": -1.37, "segregation_energy_eV": {"r2SCAN": -0.577, "HSE06": -0.569, "PBEsol": -0.538}, "r2SCAN": {"neighbours_ang": "3 Si at 2.012, 3 C at 2.096, 3 C at 2.314", "bader_charge_e": -0.1, "gap_on_a_mesh_that_misses_the_band_edges_eV": 2.17}}, {"height_ang": -4.09, "segregation_energy_eV": {"r2SCAN": 0.006}, "r2SCAN": {"neighbours_ang": "4 Si at 1.944, 6 C at 2.195", "bader_charge_e": -0.1, "gap_on_a_mesh_that_misses_the_band_edges_eV": 2.16}}, {"height_ang": -11.01, "segregation_energy_eV": {"r2SCAN": 0.525}, "r2SCAN": {"neighbours_ang": "4 C at 1.936, 6 Si at 2.210", "bader_charge_e": -0.1, "gap_on_a_mesh_that_misses_the_band_edges_eV": 2.16}}, {"height_ang": -11.63, "segregation_energy_eV": {"r2SCAN": 0.0}, "r2SCAN": {"neighbours_ang": "4 Si at 1.944, 6 C at 2.195", "bader_charge_e": -0.1, "gap_on_a_mesh_that_misses_the_band_edges_eV": 2.16}}, {"height_ang": 13.52, "role": "the reference", "stands_at_eV": 0.0, "r2SCAN": {"neighbours_ang": "4 Si at 1.943, 6 C at 2.195", "bader_charge_e": -0.1, "gap_on_a_mesh_that_misses_the_band_edges_eV": 2.16}}, {"height_ang": -13.52, "segregation_energy_eV": {"r2SCAN": 0.524}, "r2SCAN": {"neighbours_ang": "4 C at 1.936, 6 Si at 2.210", "bader_charge_e": -0.1, "gap_on_a_mesh_that_misses_the_band_edges_eV": 2.16}}], "relaxation_volume_at_the_reference_from_the_cell's_pressure_r2SCAN_ang3": 3.8, "clean_fault_r2SCAN": {"energy_mJ_per_m2": 17.3, "expansion_along_the_normal_ang": 0.017, "volume_for_each_site_ang3": 10.32}, "perfect_crystal_r2SCAN": {"space_group": "F-43m (216)", "unstrained_cell_to_which_the_indices_refer": {"a_ang": 4.354, "b_ang": 4.354, "c_ang": 4.354, "alpha": 90.0, "beta": 90.0, "gamma": 90.0}, "bulk_modulus_at_fixed_shape_and_sites_GPa": 228, "unstrained_gap_on_its_own_denser_mesh_eV": 1.73}, "structures_r2SCAN": {"about": "The atoms are those nearest the guest, in Å from it, with z along the fault's normal.", "cell_ang": [[9.236, -5.333, 0.0], [0.0, 10.665, 0.0], [0.0, 0.0, 27.668]], "at_a_height_of_-1.37_ang": ["He 0.000 0.000 0.000", "Si 0.000 -1.821 -0.854", "Si 1.578 0.911 -0.854", "Si -1.578 0.911 -0.854", "C 0.000 -1.807 1.061", "C 1.565 0.904 1.061", "C -1.565 0.904 1.061", "C -1.545 -0.892 -1.473", "C 1.546 -0.892 -1.473", "C 0.000 1.785 -1.473", "Si 1.550 -0.895 1.691", "Si -1.550 -0.895 1.691", "Si 0.000 1.790 1.691"], "at_the_reference": ["He 0.000 0.000 0.000", "Si 0.000 0.000 1.941", "Si -1.587 0.916 -0.652", "Si 0.000 -1.832 -0.652", "Si 1.586 0.916 -0.652", "C -1.552 0.896 1.266", "C 0.000 -1.792 1.266", "C 1.552 0.896 1.266", "C -1.551 -0.896 -1.271", "C 0.000 1.791 -1.271", "C 1.551 -0.895 -1.271"]}, "run_times": ["r²SCAN relaxation of the perfect crystal, in VASP (2 atoms): 102 s on 16 vCPUs (AMD EPYC).", "r²SCAN relaxation of a fault, with single points of it and of the perfect crystal, in VASP (22 atoms): 481 s on 32 vCPUs (AMD EPYC).", "a search of a guest's sites and forms on the learned potential PET-MAD (264 atoms): 271 s on 16 vCPUs (AMD EPYC).", "r²SCAN runs of the wide cell without a guest, in VASP, 2 runs (264 atoms): 743 to 3,918 s each on 32 vCPUs (AMD EPYC, Intel Xeon).", "r²SCAN relaxation and single point of a guest at one site, in VASP, 8 runs (265 atoms): 3,442 to 6,059 s each on 32 vCPUs (AMD EPYC, Intel Xeon).", "HSE06 single points on r²SCAN's structures, in VASP, 2 runs (265 atoms): 2,942 to 2,984 s each on 32 vCPUs (AMD EPYC).", "PBEsol search for the perfect crystal's volume, in VASP (2 atoms): 15 s on 16 vCPUs (AMD EPYC).", "PBEsol single points on r²SCAN's structures, in VASP, 2 runs (265 atoms): 280 to 342 s each on 32 vCPUs (AMD EPYC)."]}